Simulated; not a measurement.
{"formula": "K3GdP2S8", "space_group": "P2_1", "property": "magnetic ground state among collinear orders", "method": {"name": "r²SCAN+rVV10", "program": "dft", "known_error": "On compounds whose moments are Gd's in our tests, it told rightly whether a magnet has a net moment or is an antiferromagnet in 74 of 88, and gave a net moment to 14 of the 68 antiferromagnets. Its competing phases and elements may have used any of our builds. Put on one zero, their energies agreed within 0.13 meV per atom in nine of ten, but about one magnetic run in fifty ended in another state."}, "notes": ["The moments are spins alone, and a site's is that within a sphere whose radius is about 0.4 of its atom's shortest bond.", "The gap in r²SCAN+rVV10 is typically 20 to 30% too narrow, by our tests."], "caution": "Some of these results are doubtful; see the notes after them.", "values": {"magnetic_order": "ferromagnetic", "kind_of_order_is_decided_in_this_method": false, "net_moment_μB_per_formula_unit": 7.0, "magnetisation_T": 0.23, "site_moments_μB": {"Gd": 6.98}, "list_of_orders": [{"order": "spins opposed in half of the Gd–Gd pairs at 5.21 Å, half at 8.45 Å and half at 9.10 Å", "energy_meV_per_magnetic_atom": -0.1}, {"order": "spins opposed in none of the Gd–Gd pairs at 5.21 Å, all at 8.45 Å and all at 9.10 Å", "energy_meV_per_magnetic_atom": 0.0}, {"order": "spins opposed in none of the Gd–Gd pairs at 5.21 Å, all at 8.45 Å and none at 9.10 Å", "energy_meV_per_magnetic_atom": 0.0}, {"order": "spins opposed in all of the Gd–Gd pairs at 5.21 Å, all at 8.45 Å and all at 9.10 Å", "energy_meV_per_magnetic_atom": 0.0}, {"order": "parallel spins", "energy_meV_per_magnetic_atom": 0}]}, "structure": {"cell": {"a": 9.039, "b": 6.659, "c": 11.653, "beta": 89.82}, "sites": [["K", "2a", 0.1034, -0.0019, 0.3526], ["K", "2a", 0.1342, 0.504, 0.1138], ["K", "2a", 0.3522, 0.5, 0.5822], ["Gd", "2a", 0.3858, 0.9808, 0.8526], ["P", "2a", 0.1316, 1.004, 0.6695], ["P", "2a", 0.4001, 0.0174, 0.152], ["S", "2a", 0.0668, 0.513, 0.407], ["S", "2a", 0.1485, 0.7519, 0.7722], ["S", "2a", 0.1577, 0.2434, 0.7799], ["S", "2a", 0.2124, 1.0061, 0.0549], ["S", "2a", 0.3158, 1.0011, 0.5682], ["S", "2a", 0.3933, 0.2566, 0.2608], ["S", "2a", 0.4249, 0.5681, 0.9575], ["S", "2a", 0.4172, 0.7643, 0.2487]], "relaxed_in": "r²SCAN+rVV10", "starting_structure": "a guess, made by putting other elements into another crystal's structure, and relaxing or resizing it with learned potentials"}, "ground_state": {"method": "r²SCAN+rVV10", "program": "dft", "energy_above_hull_meV_per_atom": 0}, "notes_on_the_results": {"notes": ["By their coarse meshes of k-points, the list's energies can be several meV off.", "The lowest orders that were compared lie within 1 meV per magnetic atom of each other, so in this method the crystal would order only below about 10 K, if at all, unless other pairs of spins couple more strongly.", "The magnetic order is undecided, since the lowest states are too close to rank with confidence. One of them has opposed spins and no net moment, and the values are for another.", "This is the lowest state found from nine collinear starts. The list's distances and energies, per Gd, are from rougher runs with fewer k-points, on the structure relaxed from parallel spins. The differences below zero are too small for those runs to tell, and the lowest had no final run. The gap depends on the order: in r²SCAN+rVV10 and on the same k-points, another state, with opposed spins and no net moment, has a gap that is 0.06 eV wider. The list leaves out further states, from 0.0 up."]}}